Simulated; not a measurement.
{"property": "nucleation of a metal on a surface: a small cluster, flat against heaped", "metal": "Zn", "atoms": 5, "substrate": "Ru(0001)", "series": ["Zn clusters on Ru(0001), by the number of atoms", "Clusters of 5 atoms on Ru(0001), by the metal", "Clusters of 5 Zn atoms, by the substrate"], "slab": "The slab was cut from the bulk crystal, and its lowest 32 atoms are held. Its cell has 64 atoms.", "method": "Plane-wave PAW DFT, with a dipole correction, a 3×3 k-mesh and 0.15 eV of Gaussian smearing, from which the energies are extrapolated to none. r²SCAN+rVV10 (cutoff 450 eV) chose the structures. RPBE (420 eV) and PBEsol (420 eV) relaxed those again wherever they give a value, with no wider search. Each of these has its own lattice constant, with r²SCAN+rVV10's c/a. In the DFT code each final energy had a search for lower electronic states with collinear spins, which doesn't try every magnetic order. There is no spin–orbit, zero-point or thermal term, and no vibrations were calculated. The free atom is in each method's lowest state, which needn't be the real atom's.", "search": "The learned potentials PET-MAD-S v1.6.0 and PET-OMat-S v1.0.0 (with D3) relaxed 200 random, grown and altered starts, and any that split or came within 4.3 Å of its periodic image was dropped. r²SCAN+rVV10 at 450 eV on a 2×2 k-mesh shifted off Γ began to relax 15 of their low structures, and went on with 5, of which 4 had the full settings. A potential also chose some of the relaxations' steps, but every structure here ends on DFT's own forces (at most 0.06 eV/Å, or 0.08 in the other relaxed methods).", "definitions": "A cluster is heaped if an atom sits on top of others, or stands over 1.2 Å above one and clearly further from the slab, so an upright one counts. Any other is called flat, and can be tilted, puckered or even three-dimensional. Either may be a saddle. One under which a bond of the slab has parted counts apart, as reacted. Reactions, alloying and defects weren't searched for. But for their difference, the energies are of the lower of flat and heaped, and a positive binding is a gain.", "known_errors": "This method missed our own marks against measurements. In r²SCAN+rVV10, dimers' binding on metals had a median error of 47% (0.09 eV; always guessing the measured median gives 34%), too strong in 6 of 14, with the right sign in 10 of 11 changes over 0.1 eV. Lone atoms' binding, nearly all on metals, had a median error of 26% (0.53 eV; always guessing the measured median gives 15%), too strong in 21 of 26, with the right sign in 48 of 62 changes over 0.1 eV. Whether the flat cluster of six is the lower gave the observed wetting in 50 of 59 pairs, and wrongly said 'wets' in 9 and 'does not wet' in 0, while guessing that metals alone are wetted gets 50. No nitride, silica or passivated face was among these. A search of twice the effort from another seed, on 25 random pairs of this sort, ended over 0.1 eV lower for 8 of 129 structures and as much higher for 1 (by at most 1.2 eV, or 11% of that one's binding against free atoms). It found 6 forms that the first hadn't, and missed 3. With a denser mesh (and a metal one layer thicker) or a wider sheet, the binding per atom of 12 clusters of four against free atoms moved by at most 0.09 eV (2%). Heaped less flat moved by at most 0.11 eV (10% of its mean size), but for one case whose new search missed the lowest heap, by 2.0 eV.", "doubts": ["Some of these results are doubtful; see the notes after them."], "energies_eV": {"heaped less flat, for the whole cluster (positive if flat is lower)": {"r²SCAN+rVV10": 0.7, "RPBE": 0.48, "PBEsol": 0.68}, "binding per atom, against lone adatoms": {"r²SCAN+rVV10": 0.12, "RPBE": 0.03, "PBEsol": 0.11}, "binding of the last atom, against a lone adatom": {"r²SCAN+rVV10": 0.31, "RPBE": 0.1, "PBEsol": 0.3}, "energy per atom over the bulk metal": {"r²SCAN+rVV10": -0.5, "RPBE": -0.52, "PBEsol": -0.5}, "binding per atom, against free atoms": {"r²SCAN+rVV10": 2.19, "RPBE": 1.26, "PBEsol": 2.08}, "binding against two clusters, of 3 and 2 atoms": {"r²SCAN+rVV10": 0.38, "RPBE": 0.18, "PBEsol": 0.36}}, "agreement_on_the_sign": {"heaped less flat, for the whole cluster (positive if flat is lower)": "all 3 methods agree", "binding per atom, against lone adatoms": "too close to tell, as a value is within 0.04 eV of zero"}, "structures_in_r²SCAN+rVV10": {"surface_cell_ang": [[10.79, 0.0], [5.39, 9.34]], "flat": {"shape": "planar", "raised_atoms": 0, "distances_between_neighbours_ang": [2.62, 2.62, 2.66, 2.66, 2.66, 2.67, 2.67], "each_atom's_nearest_in_the_slab_ang": ["Ru 2.55, Ru 2.59, Ru 2.60", "Ru 2.60, Ru 2.60, Ru 2.73", "Ru 2.57, Ru 2.60, Ru 2.66", "Ru 2.55, Ru 2.59, Ru 2.60", "Ru 2.58, Ru 2.60, Ru 2.66"], "heights_over_the_clean_slab's_highest_atom_but_H_ang": [2.05, 2.13, 2.09, 2.05, 2.09], "largest_move_of_a_slab_atom_but_H_ang": 0.07, "bader_charge_e": 0.69, "atoms'_Hirshfeld_moments_muB": [0.0, 0.0, 0.0, 0.0, 0.0], "moment_of_the_cell_muB": 0.0, "work_function_eV": 4.43, "binding_within_the_cluster_lifted_off_and_frozen_eV": 0.95, "binding_of_that_frozen_cluster_to_the_slab_eV": 9.98, "distance_to_its_periodic_image_ang": 5.5, "atoms_from_its_middle_ang": ["Zn -2.65 0.89 -0.03", "Zn 0.00 0.95 0.05", "Zn -1.33 -1.37 0.01", "Zn 2.65 0.89 -0.03", "Zn 1.33 -1.37 0.01"], "nearest_slab_atoms_ang": ["Ru 1.33 1.70 -2.06", "Ru -1.33 1.70 -2.06", "Ru -2.74 -0.74 -2.05", "Ru 2.74 -0.74 -2.05", "Ru 0.00 -0.71 -2.12", "Ru -4.07 1.65 -2.07", "Ru 4.07 1.65 -2.07", "Ru 1.36 -3.04 -2.06", "Ru -1.36 -3.04 -2.06"]}, "heaped": {"shape": "three-dimensional", "raised_atoms": 1, "distances_between_neighbours_ang": [2.46, 2.46, 2.47, 2.47, 2.76, 2.78, 3.28, 3.3], "each_atom's_nearest_in_the_slab_ang": ["Ru 2.56, Ru 2.58, Ru 2.61", "Ru 2.56, Ru 2.58, Ru 2.61", "Ru 2.57, Ru 2.58, Ru 2.65", "Ru 2.56, Ru 2.58, Ru 2.65", "Ru 3.54"], "heights_over_the_clean_slab's_highest_atom_but_H_ang": [2.05, 2.05, 2.08, 2.08, 3.27], "largest_move_of_a_slab_atom_but_H_ang": 0.06, "bader_charge_e": 0.66, "atoms'_Hirshfeld_moments_muB": [0.0, 0.0, 0.0, 0.0, 0.0], "moment_of_the_cell_muB": 0.0, "work_function_eV": 4.46, "binding_within_the_cluster_lifted_off_and_frozen_eV": 0.99, "binding_of_that_frozen_cluster_to_the_slab_eV": 9.25, "distance_to_its_periodic_image_ang": 6.6, "atoms_from_its_middle_ang": ["Zn -0.73 2.03 -0.26", "Zn -2.11 -0.38 -0.26", "Zn 0.73 -2.02 -0.23", "Zn 2.12 0.37 -0.23", "Zn 0.00 0.01 0.97"], "nearest_slab_atoms_ang": ["Ru -0.70 3.57 -2.30", "Ru -3.44 -1.18 -2.30", "Ru 3.37 1.20 -2.30", "Ru 0.65 -3.52 -2.30", "Ru 2.02 -1.17 -2.29", "Ru -2.09 1.20 -2.29", "Ru -0.70 -1.19 -2.30", "Ru 0.68 1.20 -2.29"]}}, "lone_adatom": {"binding_against_the_free_atom_eV": {"r²SCAN+rVV10": 2.07, "RPBE": 1.23, "PBEsol": 1.98}, "in_r²SCAN+rVV10": {"each_atom's_nearest_in_the_slab_ang": ["Ru 2.54, Ru 2.54, Ru 2.54"], "heights_over_the_clean_slab's_highest_atom_but_H_ang": [1.97], "largest_move_of_a_slab_atom_but_H_ang": 0.06, "bader_charge_e": 0.22, "atoms'_Hirshfeld_moments_muB": [0.0], "moment_of_the_cell_muB": 0.0, "work_function_eV": 4.77}}, "free_atom's_unpaired_electrons": {"r²SCAN+rVV10": 0.0, "RPBE": 0.0, "PBEsol": 0.0}, "bulk_metal_cohesive_energy_eV": {"r²SCAN+rVV10": 1.69, "RPBE": 0.74, "PBEsol": 1.58}, "clean_slab_in_r²SCAN+rVV10": {"work_function_eV": 5.15}, "other_runs": "Those of the lone adatom, the clean slab and the other references are in this pair's record of two atoms, and each smaller cluster's in its own.", "notes_on_the_results": {"doubts": ["With 4 and 5 Zn a learned potential gave a lower structure that came too near its periodic image, such as an endless chain, so a larger cell may hold a lower and longer shape.", "The program questioned the state or energy of the lone adatom in r²SCAN+rVV10 (unconfirmed_nonmagnetic_state), the heaped cluster of 4 in r²SCAN+rVV10 (unconfirmed_nonmagnetic_state) and the heaped cluster in r²SCAN+rVV10 (unconfirmed_nonmagnetic_state)."]}, "run_times": ["search for a cluster's structures on the learned potential PET-MAD-S v1.6.0 (69 atoms): 385 s on 8 vCPUs (Intel Xeon).", "search for a cluster's structures on the learned potential PET-OMat-S v1.0.0 (69 atoms): 280 s on 8 vCPUs (AMD EPYC).", "r²SCAN+rVV10 points of a first look at a cluster (first steps chosen on PET-MAD-S v1.6.0, corrected to them), in the DFT code, 8 runs (69 atoms): 95 to 172 s each on 8 vCPUs (AMD EPYC 9755, Intel Xeon).", "r²SCAN+rVV10 points of a first look at a cluster (first steps chosen on PET-OMat-S v1.0.0, corrected to them), in the DFT code, 7 runs (69 atoms): 71 to 225 s each on 8 vCPUs (AMD EPYC, AMD EPYC 9755, Intel Xeon).", "r²SCAN+rVV10 points that relax a cluster, with the search for lower states (first steps chosen on PET-OMat-S v1.0.0, corrected to them), in the DFT code, 3 runs (69 atoms): 1,310 to 2,375 s each on 16 vCPUs (AMD EPYC, Intel Xeon, Intel Xeon 6975P-C).", "r²SCAN+rVV10 points that relax a cluster, with the search for lower states (first steps chosen on PET-MAD-S v1.6.0, corrected to them), in the DFT code (69 atoms): 2,548 s on 16 vCPUs (Intel Xeon).", "RPBE points that relax a cluster, with the search for lower states (first steps chosen on PET-OMat-S v1.0.0, corrected to them), in the DFT code (69 atoms): 433 s on 16 vCPUs (Intel Xeon).", "PBEsol points that relax a cluster, with the search for lower states (first steps chosen on PET-OMat-S v1.0.0, corrected to them), in the DFT code (69 atoms): 645 s on 16 vCPUs (Intel Xeon).", "r²SCAN+rVV10 single points of a cluster lifted off its slab, with the search for lower states, in the DFT code, 2 runs (5 atoms): 34 to 72 s each on 8 vCPUs (AMD EPYC, AMD EPYC 9755).", "RPBE points that relax a cluster, with the search for lower states (first steps chosen on PET-MAD-S v1.6.0, corrected to them), in the DFT code (69 atoms): 1,028 s on 16 vCPUs (Intel Xeon Platinum 8488C).", "PBEsol points that relax a cluster, with the search for lower states (first steps chosen on PET-MAD-S v1.6.0, corrected to them), in the DFT code (69 atoms): 216 s on 16 vCPUs (AMD EPYC)."]}